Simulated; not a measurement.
{"material": "amorphous Ge₂₄Sb₂₃Te₅₃", "family": "chalcogenide glasses", "design": {"Ge": 24, "As": 0, "Sb": 23, "Si": 0, "Ga": 0, "chalcogens": {"Te": 100}}, "nominal_atomic_percent": {"Ge": 24, "Sb": 23, "Te": 53.0}, "method": "One small cell of this glass, which a learned potential quenched from the melt. r²SCAN-D3 in the DFT code relaxed the atoms without spin, in a cell whose volume the potential had set, and HSE06 was run on the result. A gap lies between a cell's highest filled and lowest empty levels at Γ. The gap without tail states leaves about four orbitals per hundred atoms out of each band. The formation energy is from the elements' crystals, with no correction. The quench is many orders of magnitude faster than any real melt's, and the glass has no hydrogen or pores, so a deposited film may be denser or lighter. This composition may crystallise or unmix when it is really melted. In tests r²SCAN-D3 lowered the potential's resting cells by 20 to 75 meV/atom, so the potential's structures are approximate.", "check_against_measurements": "None of these values has been checked against measurements.", "atoms_in_the_cell": {"Ge": 19, "Sb": 18, "Te": 42}, "shows_crystalline_order": false, "formation_energy_ev_per_atom": 0.029, "r2scan_gap_ev": 0.574, "r2scan_gap_without_tail_states_ev": 0.913, "hse06_gap_ev": 0.805, "hse06_gap_without_tail_states_ev": 1.162, "relaxation": {"converged": true, "steps": 14, "energy_change_ev": -2.724, "largest_force_left_ev_per_angstrom": 0.045}, "structure_from_the_learned_potential": {"cubic_cell_side_angstrom": 13.678, "positions_angstrom": {"Ge": [[4.645, 11.448, 3.93], [4.3, 9.822, 6.411], [0.808, 8.815, 1.011], [6.05, 5.856, 6.981], [8.069, 3.589, 12.412], [12.431, 3.787, 5.919], [13.308, 4.635, 9.487], [4.095, 9.674, 11.032], [10.776, 8.409, 10.171], [10.206, 10.418, 6.558], [1.226, 3.084, 3.067], [2.766, 6.238, 5.416], [2.166, 7.202, 7.822], [7.227, 3.55, 2.741], [1.962, 8.119, 10.809], [12.384, 10.544, 3.635], [5.047, 0.989, 11.255], [4.989, 5.679, 10.742], [13.191, 2.157, 10.508]], "Sb": [[13.02, 6.786, 11.061], [3.177, 2.126, 7.886], [8.633, 12.335, 3.418], [8.607, 6.913, 1.739], [0.98, 11.404, 0.197], [2.206, 13.497, 9.521], [10.411, 4.652, 9.385], [11.085, 1.847, 3.0], [8.877, 1.697, 10.552], [8.496, 4.22, 5.082], [11.701, 12.192, 10.244], [5.032, 8.754, 0.697], [10.103, 6.51, 7.111], [6.562, 13.11, 6.963], [1.205, 9.32, 3.705], [11.872, 5.452, 13.334], [5.394, 1.647, 3.591], [7.781, 11.102, 10.39]], "Te": [[1.129, 5.68, 3.393], [11.992, 7.951, 0.9], [4.202, 8.124, 4.162], [4.102, 11.251, 13.205], [7.363, 10.701, 5.382], [10.17, 10.305, 12.006], [1.668, 9.806, 6.976], [8.309, 0.924, 5.135], [13.228, 2.224, 1.225], [13.292, 0.413, 8.408], [8.565, 8.506, 8.572], [13.145, 6.094, 7.089], [7.414, 13.5, 12.164], [11.928, 11.667, 1.31], [8.888, 2.387, 1.064], [5.932, 1.905, 8.771], [9.32, 12.697, 8.566], [3.951, 13.459, 5.728], [12.256, 9.858, 8.417], [10.605, 2.609, 7.479], [0.681, 2.029, 5.395], [1.99, 11.965, 3.124], [6.13, 12.969, 2.072], [11.224, 1.134, 12.071], [6.183, 8.115, 11.799], [7.737, 9.561, 1.374], [7.613, 6.988, 5.146], [5.401, 3.458, 12.538], [1.607, 1.263, 11.862], [3.267, 2.078, 1.8], [4.856, 7.818, 8.23], [11.741, 12.372, 5.346], [2.47, 4.546, 9.431], [4.884, 11.431, 9.159], [9.167, 6.102, 12.517], [10.749, 8.676, 4.448], [2.356, 7.153, 13.367], [0.718, 10.529, 11.107], [11.036, 4.646, 3.727], [7.173, 4.987, 9.216], [6.085, 5.642, 1.633], [4.499, 4.22, 5.623]]}}, "structure_relaxed_by_dft": {"cubic_cell_side_angstrom": 13.678, "positions_angstrom": {"Ge": [[4.536, 11.624, 3.812], [4.577, 9.823, 6.376], [0.618, 9.007, 1.261], [6.234, 6.108, 6.98], [8.379, 3.528, 12.568], [12.476, 3.718, 5.496], [13.305, 4.287, 9.425], [3.634, 9.74, 11.08], [10.953, 8.473, 9.781], [9.963, 10.378, 6.657], [1.303, 3.16, 2.532], [2.838, 6.23, 5.411], [2.049, 7.639, 8.066], [7.259, 3.494, 2.939], [1.446, 7.851, 10.822], [12.249, 10.861, 3.826], [5.082, 0.538, 11.322], [5.17, 5.129, 10.56], [13.194, 2.084, 10.893]], "Sb": [[12.677, 6.625, 10.816], [3.038, 2.183, 8.083], [8.745, 12.877, 3.778], [8.342, 7.026, 2.01], [1.098, 11.446, 0.172], [2.119, 13.421, 9.369], [10.563, 4.316, 8.956], [11.581, 1.378, 2.682], [8.984, 1.628, 10.56], [8.696, 4.401, 5.105], [11.925, 12.032, 9.798], [4.844, 8.238, 0.662], [10.864, 6.519, 7.068], [6.22, 12.874, 7.167], [1.033, 9.576, 3.99], [11.861, 5.958, 13.489], [5.237, 1.837, 3.721], [8.011, 10.926, 10.549]], "Te": [[1.662, 5.715, 3.016], [11.693, 8.492, 1.034], [4.171, 8.221, 4.211], [3.984, 10.889, 13.526], [7.447, 10.815, 5.233], [10.655, 10.286, 11.772], [2.078, 10.262, 7.284], [7.712, 1.138, 5.536], [13.135, 2.65, 0.704], [13.366, 0.929, 8.395], [8.566, 8.671, 8.604], [13.569, 5.761, 6.774], [7.593, 13.559, 12.231], [11.805, 12.187, 1.56], [8.83, 2.222, 1.214], [5.742, 1.694, 8.9], [9.302, 12.652, 8.609], [3.771, 13.272, 5.863], [12.469, 9.636, 8.006], [10.712, 2.362, 6.935], [0.333, 1.717, 4.549], [1.926, 12.134, 3.084], [6.047, 13.272, 2.178], [11.219, 0.63, 11.996], [5.76, 7.595, 11.734], [7.389, 9.51, 1.201], [7.907, 7.232, 5.206], [5.699, 3.408, 12.502], [1.678, 0.896, 11.9], [3.274, 1.85, 1.566], [4.787, 7.898, 8.311], [11.368, 12.699, 5.5], [2.487, 4.454, 9.827], [4.967, 11.674, 9.827], [9.099, 6.196, 12.74], [10.716, 8.799, 4.448], [1.783, 7.079, 13.531], [0.826, 10.469, 11.071], [11.004, 4.6, 3.466], [7.481, 5.014, 9.077], [5.971, 5.541, 1.928], [4.723, 4.311, 5.888]]}}, "run_times": ["a learned potential's quench at 0.5 K/ps in LAMMPS, 4 melts to a run, 4 runs (400 atoms): 7,332 to 8,342 s each on 4 vCPUs (AMD EPYC).", "a learned potential's quench of 6 small cells in LAMMPS (79 atoms): 287 s on 4 vCPUs (AMD EPYC).", "r²SCAN-D3 relaxation, 6 runs (78 to 79 atoms): 100 to 502 s each on 16 vCPUs (AMD EPYC, Intel Xeon).", "r²SCAN-D3 single point, 6 runs (78 to 79 atoms): 10 to 13 s each on 16 vCPUs (AMD EPYC).", "HSE06 single point, 6 runs (78 to 79 atoms): 34 to 54 s each on 16 vCPUs (AMD EPYC, Intel Xeon)."]}